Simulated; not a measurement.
{"formula": "Nb12Rh3Ir", "space_group": "Pmmm", "property": "Bader charges", "method": {"name": "r²SCAN, with Bader's analysis of the density", "program": "our DFT code", "known_error": "In our tests on over 100 crystals, our DFT code's and VASP's mean charges of an element differed by 0.01 e in the median, and by about 0.3 e at most, in perchlorates, where our DFT code's match a calculation with all the electrons."}, "notes": ["Sites are numbered by element in the order of the structure's list, and are given only where an element's atoms differ by 0.05 e or more.", "A Bader charge is not an oxidation state: in a salt it's usually smaller, and in an alloy it also counts how the atoms share the space.", "Our own script averages the atoms' charges, and gives any maximum of the density on a bond between two like atoms of a non-metal or metalloid to those atoms.", "Electrons between the atoms, as in an electride, count as an atom's unless the density has a maximum there.", "The values leave out spin–orbit coupling."], "values": {"mean_charges_e": {"Nb": 0.64, "Rh": -1.82, "Ir": -2.28}, "charges_of_unlike_sites_e": {"Nb1": 0.61, "Nb2": 0.68, "Nb3": 0.6, "Nb4": 0.68, "Nb5": 0.64}, "mean_basin_volumes_Å3": {"Nb": 15.4, "Rh": 21.4, "Ir": 23.8}}, "structure": {"cell": {"a": 5.149, "b": 5.15, "c": 10.296}, "sites": [["Nb", "2i", 0.2499, 0, 0], ["Nb", "2j", 0.2506, 0, 0.5], ["Nb", "2r", 0, 0.5, 0.1249], ["Nb", "2r", 0, 0.5, 0.375], ["Nb", "4v", 0.5, 0.2502, 0.2505], ["Rh", "1f", 0.5, 0.5, 0], ["Rh", "2q", 0, 0, 0.2497], ["Ir", "1h", 0.5, 0.5, 0.5]], "relaxed_in": "r²SCAN", "starting_structure": "a guess, made by putting other elements into another crystal's structure, and relaxing or resizing it with learned potentials"}, "ground_state": {"method": "r²SCAN", "program": "our DFT code", "energy_above_hull_meV_per_atom": 0, "magnetic_order": "none"}, "run_times": {"this_property": ["Our DFT code, r²SCAN single point with Bader charges (16 atoms, 320 k-points): 18 s on 16 vCPUs (AMD EPYC)."]}}